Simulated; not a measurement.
{"formula": "Sr3PoSe2", "space_group": "P-3m1", "property": "band gap", "method": {"name": "HSE06, without phonons or spin–orbit coupling, but for the values that name the coupling", "program": "dft", "known_error": "We have no test against measurement on compounds of Po or At, and in our tests on 56 of Tl, Pb or Bi, HSE06 without spin–orbit coupling missed the measured gap by 0.5 eV on average, and was usually too wide."}, "notes": ["The change that spin–orbit coupling makes to the gap is from HSE06 made self-consistent with it.", "In our tests on 16 gaps under 4 eV, HSE06 with the coupling was 0.2 eV narrower than measured on average, and it can be 1 eV narrower in an ionic crystal.", "The remaining notes are on the crystal's structure and ground state.", "Nearly all the compounds of Po from which the hull is built are copies of like elements' compounds, so a missing competing phase is likelier than usual."], "values": {"band_gap_eV": 2.12, "gap_type": "indirect", "valence_top_at": "Γ", "conduction_bottom_at": "M", "least_direct_gap_eV": 2.67, "least_direct_gap_at": "Γ", "band_gap_with_spin_orbit_eV": 1.4, "least_direct_gap_with_spin_orbit_eV": 1.96}, "structure": {"cell": {"a": 4.539, "c": 11.173}, "sites": [["Sr", "1a", 0, 0, 0], ["Sr", "2d", "1/3", "2/3", 0.3147], ["Po", "1b", 0, 0, 0.5], ["Se", "2d", "1/3", "2/3", 0.8424]], "relaxed_in": "r²SCAN+rVV10", "starting_structure": "a guess, made by putting other elements into another crystal's structure, with its cell estimated from like compounds, by learned potentials and a fit to DFT's volumes"}, "ground_state": {"method": "r²SCAN+rVV10", "program": "dft", "energy_above_hull_meV_per_atom": 25, "band_gap_eV": 1.76, "band_gap_with_spin_orbit_eV": 1.11, "magnetic_order": "none"}, "run_times": {"this_property": ["HSE06 single point with band energies (6 atoms, 50 k-points, bands at 1 k-point): 18 s on 16 vCPUs (Intel Xeon).", "HSE06 single point (6 atoms, 36 k-points): 16 s on 16 vCPUs (Intel Xeon).", "HSE06+SOC single point (6 atoms, 36 k-points): 44 s on 16 vCPUs (AMD EPYC).", "Together these used 21 vCPU-minutes."]}}